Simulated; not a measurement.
{"series": "Paramagnetic pairs with C on a site of O in Hf₀.₅Zr₀.₅O₂ in hafnia's polar orthorhombic form, with Hf and Zr in alternate (001) planes, at the charge 0", "what_changes": "its partner (a small v is a vacancy)", "about": "These values are gathered from the members' own records, and the series may have further members that aren't given here. A pair of members is compared in the methods that have both. The methods disagree on it if two put it in opposite orders, each by more than any stated margin, and it's otherwise too close to tell if one is within that margin. Signs are counted likewise. A percentage is null where the mean size is within the margin. Agreement between methods doesn't show that they're right.", "quantities": [{"quantity": "the principal hyperfine coupling of ¹⁷⁷Hf, for the shell and along the axis where it's largest in HSE06, in MHz", "methods_and_checks": ["These are calculated by DFT in VASP, in HSE06, a dielectric-dependent PBE0, r²SCAN and PBEsol, all at HSE06's static structure, with no spin–orbit coupling. Even in the hybrids, a small isotropic part can be off by tens of per cent or more for that reason, as each record's tests on radicals show. Each cell has one k-point. For the same spin density a coupling goes as 1/S. Against measured couplings, HSE06's median error in size was 7% for nuclei other than transition-metal guests' own, which passed our check, and 39% for those, which missed it: d³ and d⁵ ions were too small, and the d⁷ and d⁸ ions of Co, Ni and Cu too large."], "members": [{"member": "Al_Hf, S = 1/2", "note": "on site 2 of O's 4 kinds (2 Hf and 1 Zr at a mean 2.11 Å in the crystal); a small coupling of Zr is rough", "HSE06": 25.3, "DD-PBE0": 26.0, "r²SCAN": 25.6, "PBEsol": 29.8}, {"member": "Al_Zr, S = 1/2", "note": "on site 1 of O's 4 kinds (1 Hf and 2 Zr at a mean 2.11 Å in the crystal); a small coupling of Zr is rough", "HSE06": -27.9, "DD-PBE0": -27.0, "r²SCAN": -32.6, "PBEsol": -22.4}, {"member": "F_O, S = 1/2", "note": "on site 1 of O's 4 kinds (1 Hf and 2 Zr at a mean 2.11 Å in the crystal) and site 4 of O's 4 kinds (2 Hf and 2 Zr at a mean 2.19 Å in the crystal); a small coupling of Zr is rough; never the lowest charge", "HSE06": 108.0, "DD-PBE0": 105.0, "r²SCAN": 103.0, "PBEsol": 85.5}, {"member": "Ga_Hf, S = 1/2", "note": "on site 2 of O's 4 kinds (2 Hf and 1 Zr at a mean 2.11 Å in the crystal); a small coupling of Zr is rough; never the lowest charge", "HSE06": 24.6, "DD-PBE0": 25.3, "r²SCAN": 24.8, "PBEsol": 29.3}, {"member": "H_i, S = 1/2", "note": "on site 2 of O's 4 kinds (2 Hf and 1 Zr at a mean 2.11 Å in the crystal); a small coupling of Zr is rough; never the lowest charge", "HSE06": 132.0, "DD-PBE0": 130.0, "r²SCAN": 126.0, "PBEsol": 114.0}, {"member": "La_Hf, S = 1/2", "note": "on site 4 of O's 4 kinds (2 Hf and 2 Zr at a mean 2.19 Å in the crystal); a small coupling of Zr is rough; never the lowest charge", "HSE06": 7.64, "DD-PBE0": 7.75, "r²SCAN": 4.1, "PBEsol": 6.64}, {"member": "La_Zr, S = 1/2", "note": "on site 1 of O's 4 kinds (1 Hf and 2 Zr at a mean 2.11 Å in the crystal); a small coupling of Zr is rough", "HSE06": -13.7, "DD-PBE0": -13.4, "r²SCAN": -17.8, "PBEsol": -12.5}, {"member": "N_O, S = 1/2", "note": "on site 3 of O's 4 kinds (2 Hf and 2 Zr at a mean 2.19 Å in the crystal) and site 4 of O's 4 kinds (2 Hf and 2 Zr at a mean 2.19 Å in the crystal); a small coupling of Zr is rough", "HSE06": 76.4, "DD-PBE0": 76.2, "r²SCAN": 67.9}, {"member": "Sc_Hf, S = 1/2", "note": "on site 2 of O's 4 kinds (2 Hf and 1 Zr at a mean 2.11 Å in the crystal); a small coupling of Zr is rough; never the lowest charge", "HSE06": 244.0, "DD-PBE0": 242.0, "r²SCAN": 234.0, "PBEsol": 226.0}, {"member": "Ta_Hf, S = 1/2", "note": "on site 2 of O's 4 kinds (2 Hf and 1 Zr at a mean 2.11 Å in the crystal); a small coupling of Zr is rough; the PAW file's error in its metal's a is large; never the lowest charge", "HSE06": -12.4, "DD-PBE0": -12.0, "r²SCAN": -16.7, "PBEsol": -9.96}, {"member": "Y_Hf, S = 1/2", "note": "on site 4 of O's 4 kinds (2 Hf and 2 Zr at a mean 2.19 Å in the crystal); a small coupling of Zr is rough; never the lowest charge", "HSE06": 80.7, "DD-PBE0": 80.4, "r²SCAN": 73.4, "PBEsol": 76.4}, {"member": "Y_Zr, S = 1/2", "note": "on site 2 of O's 4 kinds (2 Hf and 1 Zr at a mean 2.11 Å in the crystal); a small coupling of Zr is rough; never the lowest charge", "HSE06": 97.0, "DD-PBE0": 98.4, "r²SCAN": 95.3, "PBEsol": 104.0}]}, {"quantity": "the principal hyperfine coupling of ¹⁷O, for the shell and along the axis where it's largest in HSE06, in MHz", "methods_and_checks": ["These are calculated by DFT in VASP, in HSE06, a dielectric-dependent PBE0, r²SCAN and PBEsol, all at HSE06's static structure, with no spin–orbit coupling. Even in the hybrids, a small isotropic part can be off by tens of per cent or more for that reason, as each record's tests on radicals show. Each cell has one k-point. For the same spin density a coupling goes as 1/S. Against measured couplings, HSE06's median error in size was 7% for nuclei other than transition-metal guests' own, which passed our check, and 39% for those, which missed it: d³ and d⁵ ions were too small, and the d⁷ and d⁸ ions of Co, Ni and Cu too large."], "members": [{"member": "Al_Hf, S = 1/2", "note": "on site 2 of O's 4 kinds (2 Hf and 1 Zr at a mean 2.11 Å in the crystal); a small coupling of Zr is rough", "HSE06": -27.3, "DD-PBE0": -26.8, "r²SCAN": -37.4, "PBEsol": -22.9}, {"member": "Al_Zr, S = 1/2", "note": "on site 1 of O's 4 kinds (1 Hf and 2 Zr at a mean 2.11 Å in the crystal); a small coupling of Zr is rough", "HSE06": -26.3, "DD-PBE0": -25.9, "r²SCAN": -36.4, "PBEsol": -22.4}, {"member": "F_O, S = 1/2", "note": "on site 1 of O's 4 kinds (1 Hf and 2 Zr at a mean 2.11 Å in the crystal) and site 4 of O's 4 kinds (2 Hf and 2 Zr at a mean 2.19 Å in the crystal); a small coupling of Zr is rough; never the lowest charge", "HSE06": -47.6, "DD-PBE0": -47.1, "r²SCAN": -50.9, "PBEsol": -44.3}, {"member": "Ga_Hf, S = 1/2", "note": "on site 2 of O's 4 kinds (2 Hf and 1 Zr at a mean 2.11 Å in the crystal); a small coupling of Zr is rough; never the lowest charge", "HSE06": -30.3, "DD-PBE0": -29.8, "r²SCAN": -40.0, "PBEsol": -25.6}, {"member": "H_i, S = 1/2", "note": "on site 2 of O's 4 kinds (2 Hf and 1 Zr at a mean 2.11 Å in the crystal); a small coupling of Zr is rough; never the lowest charge", "HSE06": -38.1, "DD-PBE0": -37.9, "r²SCAN": -41.9, "PBEsol": -38.6}, {"member": "La_Hf, S = 1/2", "note": "on site 4 of O's 4 kinds (2 Hf and 2 Zr at a mean 2.19 Å in the crystal); a small coupling of Zr is rough; never the lowest charge", "HSE06": -60.3, "DD-PBE0": -58.6, "r²SCAN": -67.3, "PBEsol": -48.9}, {"member": "La_Zr, S = 1/2", "note": "on site 1 of O's 4 kinds (1 Hf and 2 Zr at a mean 2.11 Å in the crystal); a small coupling of Zr is rough", "HSE06": -41.0, "DD-PBE0": -40.0, "r²SCAN": -49.7, "PBEsol": -33.6}, {"member": "N_O, S = 1/2", "note": "on site 3 of O's 4 kinds (2 Hf and 2 Zr at a mean 2.19 Å in the crystal) and site 4 of O's 4 kinds (2 Hf and 2 Zr at a mean 2.19 Å in the crystal); a small coupling of Zr is rough", "HSE06": -16.9, "DD-PBE0": -16.6, "r²SCAN": -19.3, "PBEsol": -14.5}, {"member": "Sc_Hf, S = 1/2", "note": "on site 2 of O's 4 kinds (2 Hf and 1 Zr at a mean 2.11 Å in the crystal); a small coupling of Zr is rough; never the lowest charge", "HSE06": -68.1, "DD-PBE0": -66.6, "r²SCAN": -75.7, "PBEsol": -58.4}, {"member": "Ta_Hf, S = 1/2", "note": "on site 2 of O's 4 kinds (2 Hf and 1 Zr at a mean 2.11 Å in the crystal); a small coupling of Zr is rough; the PAW file's error in its metal's a is large; never the lowest charge", "HSE06": -35.3, "DD-PBE0": -34.7, "r²SCAN": -37.8, "PBEsol": -31.5}, {"member": "Y_Hf, S = 1/2", "note": "on site 4 of O's 4 kinds (2 Hf and 2 Zr at a mean 2.19 Å in the crystal); a small coupling of Zr is rough; never the lowest charge", "HSE06": -49.0, "DD-PBE0": -47.8, "r²SCAN": -57.4, "PBEsol": -41.4}, {"member": "Y_Zr, S = 1/2", "note": "on site 2 of O's 4 kinds (2 Hf and 1 Zr at a mean 2.11 Å in the crystal); a small coupling of Zr is rough; never the lowest charge", "HSE06": -61.0, "DD-PBE0": -59.7, "r²SCAN": -70.2, "PBEsol": -53.0}], "agreement": {"margin": 1.0, "all methods": {"on_each_member's_sign": {"agree": 12, "disagree": 0}, "on_each_pair's_order": {"agree": 60, "disagree": 3, "too_close_to_tell": 3}}, "DD-PBE0 against HSE06": {"on_each_member's_sign": {"agree": 12, "disagree": 0}, "on_each_pair's_order": {"agree": 63, "disagree": 0, "too_close_to_tell": 3}, "mean_difference": 0.808, "mean_absolute_difference_as_percent_of_the_mean_size": 1.9, "mean_absolute_difference_in_changes_between_members_as_percent_of_their_mean_size": 3.1}, "r²SCAN against HSE06": {"on_each_member's_sign": {"agree": 12, "disagree": 0}, "on_each_pair's_order": {"agree": 62, "disagree": 1, "too_close_to_tell": 3}, "mean_difference": -6.9, "mean_absolute_difference_as_percent_of_the_mean_size": 16.5, "mean_absolute_difference_in_changes_between_members_as_percent_of_their_mean_size": 18.6}, "PBEsol against HSE06": {"on_each_member's_sign": {"agree": 12, "disagree": 0}, "on_each_pair's_order": {"agree": 62, "disagree": 2, "too_close_to_tell": 2}, "mean_difference": 5.51, "mean_absolute_difference_as_percent_of_the_mean_size": 13.4, "mean_absolute_difference_in_changes_between_members_as_percent_of_their_mean_size": 20.9}}}, {"quantity": "the principal hyperfine coupling of ⁹¹Zr, for the shell and along the axis where it's largest in HSE06, in MHz", "methods_and_checks": ["These are calculated by DFT in VASP, in HSE06, a dielectric-dependent PBE0, r²SCAN and PBEsol, all at HSE06's static structure, with no spin–orbit coupling. Even in the hybrids, a small isotropic part can be off by tens of per cent or more for that reason, as each record's tests on radicals show. Each cell has one k-point. For the same spin density a coupling goes as 1/S. Against measured couplings, HSE06's median error in size was 7% for nuclei other than transition-metal guests' own, which passed our check, and 39% for those, which missed it: d³ and d⁵ ions were too small, and the d⁷ and d⁸ ions of Co, Ni and Cu too large."], "members": [{"member": "Al_Hf, S = 1/2", "note": "on site 2 of O's 4 kinds (2 Hf and 1 Zr at a mean 2.11 Å in the crystal); a small coupling of Zr is rough", "HSE06": -16.1, "DD-PBE0": -16.5, "r²SCAN": -15.0, "PBEsol": -19.1}, {"member": "Al_Zr, S = 1/2", "note": "on site 1 of O's 4 kinds (1 Hf and 2 Zr at a mean 2.11 Å in the crystal); a small coupling of Zr is rough", "HSE06": -13.6, "DD-PBE0": -14.4, "r²SCAN": -12.7, "PBEsol": -17.1}, {"member": "F_O, S = 1/2", "note": "on site 1 of O's 4 kinds (1 Hf and 2 Zr at a mean 2.11 Å in the crystal) and site 4 of O's 4 kinds (2 Hf and 2 Zr at a mean 2.19 Å in the crystal); a small coupling of Zr is rough; never the lowest charge", "HSE06": -52.3, "DD-PBE0": -49.9, "r²SCAN": -47.5, "PBEsol": -42.9}, {"member": "Ga_Hf, S = 1/2", "note": "on site 2 of O's 4 kinds (2 Hf and 1 Zr at a mean 2.11 Å in the crystal); a small coupling of Zr is rough; never the lowest charge", "HSE06": -18.6, "DD-PBE0": -17.9, "r²SCAN": -16.5, "PBEsol": -20.9}, {"member": "H_i, S = 1/2", "note": "on site 2 of O's 4 kinds (2 Hf and 1 Zr at a mean 2.11 Å in the crystal); a small coupling of Zr is rough; never the lowest charge", "HSE06": -79.3, "DD-PBE0": -79.2, "r²SCAN": -74.1, "PBEsol": -67.2}, {"member": "La_Hf, S = 1/2", "note": "on site 4 of O's 4 kinds (2 Hf and 2 Zr at a mean 2.19 Å in the crystal); a small coupling of Zr is rough; never the lowest charge", "HSE06": -53.9, "DD-PBE0": -51.2, "r²SCAN": -49.0, "PBEsol": -45.4}, {"member": "La_Zr, S = 1/2", "note": "on site 1 of O's 4 kinds (1 Hf and 2 Zr at a mean 2.11 Å in the crystal); a small coupling of Zr is rough", "HSE06": -17.0, "DD-PBE0": -16.8, "r²SCAN": -16.8, "PBEsol": -17.7}, {"member": "N_O, S = 1/2", "note": "on site 3 of O's 4 kinds (2 Hf and 2 Zr at a mean 2.19 Å in the crystal) and site 4 of O's 4 kinds (2 Hf and 2 Zr at a mean 2.19 Å in the crystal); a small coupling of Zr is rough", "HSE06": 9.4, "DD-PBE0": 9.32, "r²SCAN": 10.7, "PBEsol": 9.24}, {"member": "Sc_Hf, S = 1/2", "note": "on site 2 of O's 4 kinds (2 Hf and 1 Zr at a mean 2.11 Å in the crystal); a small coupling of Zr is rough; never the lowest charge", "HSE06": -98.6, "DD-PBE0": -97.4, "r²SCAN": -89.3, "PBEsol": -94.0}, {"member": "Ta_Hf, S = 1/2", "note": "on site 2 of O's 4 kinds (2 Hf and 1 Zr at a mean 2.11 Å in the crystal); a small coupling of Zr is rough; the PAW file's error in its metal's a is large; never the lowest charge", "HSE06": 5.18, "DD-PBE0": 4.95, "r²SCAN": 7.44, "PBEsol": 3.45}, {"member": "Y_Hf, S = 1/2", "note": "on site 4 of O's 4 kinds (2 Hf and 2 Zr at a mean 2.19 Å in the crystal); a small coupling of Zr is rough; never the lowest charge", "HSE06": -7.66, "DD-PBE0": -7.75, "r²SCAN": -7.91, "PBEsol": -8.35}, {"member": "Y_Zr, S = 1/2", "note": "on site 2 of O's 4 kinds (2 Hf and 1 Zr at a mean 2.11 Å in the crystal); a small coupling of Zr is rough; never the lowest charge", "HSE06": 6.57, "DD-PBE0": 6.19, "r²SCAN": 6.63, "PBEsol": 5.15}], "agreement": {"margin": 1.0, "all methods": {"on_each_member's_sign": {"agree": 12, "disagree": 0}, "on_each_pair's_order": {"agree": 62, "disagree": 1, "too_close_to_tell": 3}}, "DD-PBE0 against HSE06": {"on_each_member's_sign": {"agree": 12, "disagree": 0}, "on_each_pair's_order": {"agree": 65, "disagree": 0, "too_close_to_tell": 1}, "mean_difference": 0.443, "mean_absolute_difference_as_percent_of_the_mean_size": 2.5, "mean_absolute_difference_in_changes_between_members_as_percent_of_their_mean_size": 3.1}, "r²SCAN against HSE06": {"on_each_member's_sign": {"agree": 12, "disagree": 0}, "on_each_pair's_order": {"agree": 63, "disagree": 0, "too_close_to_tell": 3}, "mean_difference": 2.66, "mean_absolute_difference_as_percent_of_the_mean_size": 8.6, "mean_absolute_difference_in_changes_between_members_as_percent_of_their_mean_size": 8.0}, "PBEsol against HSE06": {"on_each_member's_sign": {"agree": 12, "disagree": 0}, "on_each_pair's_order": {"agree": 64, "disagree": 0, "too_close_to_tell": 2}, "mean_difference": 1.76, "mean_absolute_difference_as_percent_of_the_mean_size": 12.7, "mean_absolute_difference_in_changes_between_members_as_percent_of_their_mean_size": 15.1}}}]}